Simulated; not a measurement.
{"material": "I-42d CuBS₂(101) on P2/c NiWO₄(120)", "family": "junctions of semiconductors and insulators", "design": {"substrate": "NiWO4", "film": "CuBS2", "fit": 1}, "method": "One abrupt interface between two stoichiometric slabs in vacuum, at 0 K, with the film strained to the substrate. Indices are on the axes of each space group's standard setting. Each crystal was relaxed beforehand in r²SCAN+rVV10 in VASP. The learned potential PET-MAD ranked its faces and endings, and with D3 chose the arrangement, and but for magnetic metals and some other magnets set the film's thinning and inner displacements and each slab's far face, which DFT holds as they are. r²SCAN+rVV10 in our DFT code (PAW, 480 eV, dipole correction) relaxed up to 6 Å on each side of the interface, and the same atoms of each slab alone, for up to three pairs of endings. The values are those of the pair with the highest work of separation less the cost of its two cuts, which is the potential's less what the bare slabs gain in DFT. Band edges are those of the unstrained bulk crystals in HSE06, plus any spin–orbit shift from r²SCAN in VASP, lined up by the atoms' potentials in each slab's middle, and followed to the interface along any field there.", "check_against_measurements": {"summary": "The valence offsets were compared with published measurements on 103 pairs, whatever face was measured, and the conduction offsets on 40, many of them derived from measured gaps. They were 0.91 and 0.93 eV off (root mean square). Half of the valence offsets were within 0.38 eV, but 19 missed by over 1 eV, and the worst by 3.9 eV. Sorted afterwards, those with a face that is said to be made neutral by a partly filled plane, or with a warning of a field, did no better than predicting no change, and those with a gap of over 6 eV were about 1.2 eV off. The work and the dipole are unchecked. About a fifth of the library was added after this comparison: most of its magnets, ordered alloys and semimetals, every crystal of over 24 atoms, and those with Pr, Nd or a noble gas.", "properties": {"valence offset": {"bar": "missed, with a mean error in a change of 0.92 eV, against a bar of 0.35 and 1.76 for predicting no change", "least_change_taken_as_resolved": "0.95 eV"}, "conduction offset": {"bar": "missed, with a mean error in a change of 0.70 eV, against a bar of 0.35 and 1.42 for predicting no change", "least_change_taken_as_resolved": "0.95 eV"}}}, "known_limit": "Our DFT code often warns that a k-mesh, which is shifted off Γ, lacks the crystal's symmetry. For 107 bulk crystals with that warning, the HSE06 gaps were within 0.1 eV of VASP's. Its effect on the slabs is untested.", "warnings": ["HSE06 can miss a magnet's gap by over 1 eV. It makes those of iron(III)'s and chromium(III)'s oxides too wide, and those of manganese(II)'s compounds too narrow.", "Nothing tests how far the two crystals would react in time, or whether this interface could be grown. Other faces, endings or oxygen contents can give very different values."], "caution": "Some of these results are doubtful; see the notes after them.", "substrate": {"formula": "NiWO4", "space_group": "P2/c", "lattice_lengths_A": [4.557, 5.634, 4.89], "face": "(120)", "cells_in_the_ending": 1, "outer_planes_before_relaxing": "Ni, O₂ at 0.4 Å, WO at 1.4 Å, O₃ at 1.7 Å (the cut goes through a plane of O₄, and leaves it partly filled, with O₂)", "on_the_relaxed_bare_face": "each element's outermost atom lies at a depth of 0.0 Å for O, 0.6 Å for Ni and 1.3 Å for W", "hse06_gap_eV": 3.89, "r2scan_rvv10_gap_without_spin_orbit_coupling_eV": 2.11, "spin_orbit_coupling_included": false, "bare_ionisation_energy_eV": 8.2, "bare_electron_affinity_eV": 4.31}, "film": {"formula": "CuBS2", "space_group": "I-42d", "lattice_lengths_A": [4.974, 4.974, 9.012], "face": "(101)", "cells_in_the_ending": 1, "outer_planes_before_relaxing": "S, B at 0.3 Å, S at 0.9 Å, B at 1.4 Å", "on_the_relaxed_bare_face": "each element's outermost atom lies at a depth of 0.0 Å for S, 0.8 Å for B and 2.3 Å for Cu", "note": "The lattice lengths are the unstrained crystal's, and the bare levels the strained film's.", "hse06_gap_eV": 2.74, "r2scan_rvv10_gap_without_spin_orbit_coupling_eV": 1.91, "spin_orbit_coupling_included": true, "bare_ionisation_energy_eV": 6.45, "bare_electron_affinity_eV": 3.71}, "fit": "2 cells of CuBS₂(101) on 1 of NiWO₄(120), with [010] along [001], in 52.4 Å² and 176 atoms; the film is strained by +4.1% and −1.7% in the plane and −0.4% along its normal", "values": {"valence_offset_eV": 1.83, "conduction_offset_eV": 0.68, "work_of_separation_J_per_m2": 0.78, "shortest_distance_across_A": 1.42, "interface_dipole_eV": 0.08, "alignment": "staggered (type II), with the lower conduction edge in NiWO₄ and the higher valence edge in CuBS₂"}, "standard_errors": {}, "definitions": {"valence_offset_eV": "The film's valence edge less the substrate's.", "conduction_offset_eV": "The film's conduction edge less the substrate's.", "work_of_separation_J_per_m2": "The energy to part the interface into two relaxed slabs, with the film still strained.", "shortest_distance_across_A": "The shortest distance between an atom of the substrate and one of the film.", "interface_dipole_eV": "How far joining raises the film's levels against the substrate's, from where a common vacuum level puts them."}, "search": ["the learned potential PET-MAD, with D3's dispersion, relaxed 32 placings of 2 pairs of endings, and has a work of separation of 0.53 J/m² for this one", "NiWO₄ ends, before relaxing and in one cell of its face, in Ni, O₂ at 0.4 Å, WO at 1.4 Å, O₃ at 1.7 Å (the cut goes through a plane of O₄, and leaves it partly filled, with O₂)", "CuBS₂ ends, before relaxing and in one cell of its face, in S, B at 0.3 Å, S at 0.9 Å, B at 1.4 Å", "the potential has no spin, and was given Mg in place of Ni"], "other_endings": ["in the same DFT with CuBS₂ ending in Cu, S at 0.5 Å, Cu at 1.1 Å, S at 1.9 Å, which ranks 0.02 J/m² behind: valence offset +2.23 eV, conduction offset +1.08 eV, dipole −0.34 eV and work of separation 0.76 J/m², with a bare ionisation energy of 5.63 eV for CuBS₂ and Cu–O nearest across (its joined cell's furthest atom, of O, moved 0.83 Å)"], "bonding": "shortest distance across 1.42 Å (B–O, the film's atom first); contacts within 1.17 times their covalent radii and 0.7 Å of both atoms' shortest: B–O 1.9 per nm² at 1.42 Å, S–Ni 3.8 per nm² at 2.34–2.51 Å", "magnetism": ["bulk NiWO₄ is antiferromagnetic, with 1.6 µB on Ni, which came lowest from 7 collinear starts in VASP's r²SCAN before it was relaxed, by 11 meV for each magnetic atom; longer and non-collinear orders weren't tried, and the real crystal's may differ", "in our DFT code's spheres, which differ from VASP's, its magnetic atoms nearest the interface have 1.5 µB on Ni, against 1.6 µB on Ni at the bare face; inside the slab they have 1.6 µB on Ni", "NiWO₄'s cells are counted as magnetic ones, and its slab's moments needn't cancel", "NiWO₄'s edges leave out spin–orbit coupling", "with spins started as in the bulk, the joined cell has 0.0 µB, and its parts 0.0"], "moments_of_the_structures_atoms_bohr_magnetons": [-1.59, -0.04, -0.05, -0.01, -0.03, 0.03, 0.02, -0.04, 0.0, 1.65, 0.02, -0.1, 0.02, -0.07, -1.64, 0.0, 0.02, -0.05, -0.07, 0.03, -0.0, -1.64, -0.05, 0.02, -0.03, 0.04, 1.63, -0.0, -0.02, 0.06, 0.05, -0.02, -0.0, 1.63, 0.06, -0.02, 0.02, -0.05, -1.62, -0.0, 0.02, -0.05, -0.06, 0.02, -0.0, -1.62, -0.05, 0.02, -0.02, 0.05, 1.62, 0.0, -0.02, 0.06, 0.05, -0.02, 0.0, 1.62, 0.06, -0.02, 0.02, -0.06, -1.63, -0.0, 0.02, -0.05, -0.06, 0.02, 0.0, -1.63, -0.05, 0.02, -0.02, 0.05, 1.63, 0.0, -0.03, 0.07, 0.06, -0.01, 0.0, 1.61, 0.06, -0.03, 0.04, -0.02, -1.6, -0.01, 0.03, -0.02, -0.03, 0.03, 0.01, 0.01, 0.05, 1.48, 0.0, 0.0, 0.0, 0.0, -0.0, 0.0, -0.0, 0.0, 0.0, 0.0, 0.0, 0.0, -0.0, 0.0, -0.0, 0.0, 0.0, 0.0, 0.0, 0.0, -0.0, 0.0, 0.0, 0.0, 0.0, 0.0, 0.0, 0.0, 0.0, 0.0, -0.0, 0.0, 0.01, 0.01, 0.0, 0.01, -0.0, 0.0, -0.0, 0.04, 0.0, 0.0, 0.0, 0.0, 0.0, 0.0, 0.0, 0.0, 0.0, 0.0, 0.0, 0.0, 0.0, 0.0, 0.0, 0.0, 0.0, 0.0, 0.0, 0.0, -0.0, 0.0, 0.0, 0.0, 0.0, 0.0, 0.0, 0.0, -0.0, 0.0, 0.0, 0.0, 0.0, 0.0, 0.01, 0.0, 0.0, 0.04, 0.0, -0.0], "structure": {"cell_A": [[4.89, 0.0, 0.0], [-0.04, 10.714, 0.0], [0.0, 0.0, 56.0]], "symbols": "Ni O O W O O O O W Ni O O O O Ni W O O O O W Ni O O O O Ni W O O O O W Ni O O O O Ni W O O O O W Ni O O O O Ni W O O O O W Ni O O O O Ni W O O O O W Ni O O O O Ni W O O O O W Ni O O O O Ni W O O O O W O O Ni Cu S Cu S B S B S Cu S Cu S B S B S Cu S Cu S B S B S Cu S Cu S B S B S Cu S Cu S B S B S Cu S Cu S B S B S Cu S Cu S B S B S Cu S Cu S B S B S Cu S Cu S B S B S Cu S Cu S B S B S", "substrate_atoms": 96, "positions_from_the_learned_potential_A": [[0.63, 6.97, 7.75], [4.35, 8.46, 7.3], [0.71, 5.12, 7.19], [1.45, 4.07, 8.43], [3.06, 4.76, 8.6], [1.53, 2.33, 8.15], [2.76, 10.48, 8.45], [2.13, 7.77, 8.74], [3.61, 9.0, 8.83], [1.27, 0.72, 9.39], [4.43, 1.65, 9.88], [4.68, 7.12, 9.66], [0.29, 9.59, 9.71], [0.57, 4.39, 9.97], [3.75, 5.43, 10.35], [1.25, 7.89, 10.69], [2.78, 8.95, 10.81], [2.01, 6.32, 11.08], [2.96, 3.68, 11.12], [2.14, 1.02, 11.24], [3.71, 2.07, 11.41], [1.26, 4.47, 11.93], [4.43, 5.59, 12.3], [4.61, 0.38, 12.3], [0.37, 2.72, 12.33], [0.45, 8.31, 12.22], [3.64, 9.37, 12.69], [1.25, 1.06, 13.2], [2.82, 2.13, 13.39], [1.98, 10.17, 13.53], [2.91, 7.6, 13.54], [2.11, 4.93, 13.68], [3.68, 6.0, 13.87], [1.22, 8.42, 14.28], [4.42, 9.46, 14.69], [4.56, 4.28, 14.72], [0.35, 6.65, 14.74], [0.49, 1.48, 14.78], [3.69, 2.51, 15.18], [1.23, 4.93, 15.59], [2.8, 6.01, 15.78], [2.0, 3.34, 15.93], [2.93, 0.76, 15.93], [2.09, 8.8, 16.07], [3.66, 9.88, 16.27], [1.24, 1.58, 16.68], [4.44, 2.62, 17.08], [4.54, 8.16, 17.11], [0.33, 10.53, 17.14], [0.47, 5.35, 17.17], [3.67, 6.39, 17.57], [1.21, 8.81, 17.99], [2.78, 9.88, 18.18], [1.98, 7.21, 18.32], [2.91, 4.64, 18.33], [2.11, 1.96, 18.47], [3.68, 3.04, 18.66], [1.22, 5.46, 19.08], [4.42, 6.5, 19.48], [4.56, 1.32, 19.51], [0.35, 3.69, 19.54], [0.45, 9.23, 19.57], [3.65, 10.26, 19.97], [1.23, 1.97, 20.38], [2.8, 3.05, 20.58], [2.0, 0.37, 20.72], [2.89, 8.51, 20.72], [2.09, 5.84, 20.87], [3.63, 6.9, 21.03], [1.22, 9.31, 21.56], [4.44, 10.43, 22.04], [4.53, 5.23, 21.93], [0.28, 7.57, 21.96], [0.48, 2.38, 21.97], [3.64, 3.48, 22.32], [1.18, 5.9, 22.84], [2.73, 6.96, 22.98], [1.96, 4.3, 23.18], [2.92, 1.68, 23.22], [2.1, 9.78, 23.4], [3.69, 0.1, 23.59], [1.15, 2.49, 23.9], [4.35, 3.58, 24.36], [4.59, 9.11, 24.44], [0.21, 0.84, 24.7], [0.46, 6.3, 24.39], [3.66, 7.33, 24.71], [1.27, 9.66, 25.38], [2.76, 0.18, 25.56], [2.14, 8.18, 25.66], [3.13, 5.72, 25.84], [1.82, 3.19, 25.65], [3.36, 4.0, 25.78], [4.04, 3.27, 27.33], [0.5, 9.92, 26.94], [4.2, 0.72, 26.84], [4.75, 1.22, 48.67], [1.59, 0.06, 48.81], [2.47, 4.09, 47.85], [3.39, 2.11, 47.33], [2.18, 0.54, 47.06], [0.74, 4.27, 46.48], [4.68, 2.63, 45.94], [0.99, 1.12, 45.62], [2.24, 4.7, 44.86], [3.68, 3.05, 44.32], [2.26, 1.39, 43.76], [0.99, 4.97, 43.01], [4.66, 3.46, 42.69], [0.74, 1.82, 42.15], [4.67, 0.17, 41.61], [3.44, 4.02, 41.29], [2.26, 2.24, 40.53], [3.68, 0.57, 39.98], [4.69, 4.24, 39.42], [1.0, 2.47, 38.67], [4.67, 0.96, 38.35], [3.17, 4.67, 37.81], [2.22, 3.02, 37.27], [3.45, 1.52, 36.95], [4.69, 5.1, 36.19], [1.23, 3.42, 35.64], [4.7, 1.74, 35.08], [3.43, 5.33, 34.33], [2.21, 3.82, 34.01], [3.18, 2.17, 33.47], [2.22, 0.53, 32.94], [1.01, 4.4, 32.59], [4.7, 2.63, 31.89], [1.22, 0.94, 31.35], [2.15, 4.66, 30.64], [3.43, 2.88, 30.07], [2.2, 1.37, 29.75], [0.72, 5.11, 28.93], [4.69, 3.35, 28.64], [1.06, 1.93, 28.35], [2.28, 6.58, 48.67], [4.02, 5.42, 48.81], [0.01, 9.45, 47.85], [0.92, 7.47, 47.33], [4.61, 5.9, 47.06], [3.16, 9.63, 46.48], [2.21, 7.99, 45.94], [3.42, 6.48, 45.62], [4.67, 10.06, 44.86], [1.22, 8.41, 44.32], [4.68, 6.75, 43.76], [3.41, 10.33, 43.01], [2.2, 8.82, 42.69], [3.16, 7.18, 42.15], [2.21, 5.53, 41.61], [0.97, 9.38, 41.29], [4.68, 7.6, 40.53], [1.22, 5.92, 39.98], [2.23, 9.6, 39.42], [3.42, 7.83, 38.67], [2.2, 6.32, 38.35], [0.71, 10.03, 37.81], [4.64, 8.38, 37.27], [0.98, 6.88, 36.95], [2.22, 10.46, 36.19], [3.65, 8.78, 35.64], [2.24, 7.1, 35.08], [0.97, 10.68, 34.33], [4.64, 9.17, 34.01], [0.71, 7.53, 33.47], [4.65, 5.87, 32.92], [3.41, 9.74, 32.62], [2.26, 7.96, 31.82], [3.67, 6.26, 31.29], [4.62, 10.03, 30.73], [0.92, 8.28, 30.04], [4.64, 6.63, 29.63], [3.12, 10.49, 29.08], [2.48, 8.7, 29.21], [3.42, 7.37, 28.37]], "relaxed_positions_A": [[0.63, 6.97, 7.75], [4.35, 8.46, 7.3], [0.71, 5.12, 7.19], [1.45, 4.07, 8.43], [3.06, 4.76, 8.6], [1.53, 2.33, 8.15], [2.76, 10.48, 8.45], [2.13, 7.77, 8.74], [3.61, 9.0, 8.83], [1.27, 0.72, 9.39], [4.43, 1.65, 9.88], [4.68, 7.12, 9.66], [0.29, 9.59, 9.71], [0.57, 4.39, 9.97], [3.75, 5.43, 10.35], [1.25, 7.89, 10.69], [2.78, 8.95, 10.81], [2.01, 6.32, 11.08], [2.96, 3.68, 11.12], [2.14, 1.02, 11.24], [3.71, 2.07, 11.41], [1.26, 4.47, 11.93], [4.43, 5.59, 12.3], [4.61, 0.38, 12.3], [0.37, 2.72, 12.33], [0.45, 8.31, 12.22], [3.64, 9.37, 12.69], [1.25, 1.06, 13.2], [2.82, 2.13, 13.39], [1.98, 10.17, 13.53], [2.91, 7.6, 13.54], [2.11, 4.93, 13.68], [3.68, 6.0, 13.87], [1.22, 8.42, 14.28], [4.42, 9.46, 14.69], [4.56, 4.28, 14.72], [0.35, 6.65, 14.74], [0.49, 1.48, 14.78], [3.69, 2.51, 15.18], [1.23, 4.93, 15.59], [2.8, 6.01, 15.78], [2.0, 3.34, 15.93], [2.93, 0.76, 15.93], [2.09, 8.8, 16.07], [3.66, 9.88, 16.27], [1.24, 1.58, 16.68], [4.44, 2.62, 17.08], [4.54, 8.16, 17.11], [0.33, 10.53, 17.14], [0.47, 5.35, 17.17], [3.67, 6.39, 17.57], [1.21, 8.81, 17.99], [2.78, 9.88, 18.18], [1.98, 7.21, 18.32], [2.91, 4.64, 18.33], [2.11, 1.96, 18.47], [3.68, 3.04, 18.66], [1.22, 5.46, 19.08], [4.42, 6.5, 19.48], [4.56, 1.32, 19.51], [0.35, 3.69, 19.54], [0.45, 9.23, 19.57], [3.65, 10.26, 19.97], [1.23, 1.97, 20.38], [2.8, 3.05, 20.58], [2.0, 0.37, 20.72], [2.89, 8.51, 20.72], [2.09, 5.84, 20.87], [3.65, 6.9, 21.05], [1.21, 9.34, 21.5], [4.44, 10.4, 21.96], [4.53, 5.21, 21.92], [0.33, 7.58, 21.93], [0.46, 2.39, 21.96], [3.65, 3.44, 22.36], [1.19, 5.89, 22.83], [2.77, 6.95, 22.99], [1.98, 4.28, 23.16], [2.91, 1.67, 23.17], [2.11, 9.77, 23.34], [3.71, 0.09, 23.53], [1.16, 2.49, 23.84], [4.38, 3.54, 24.32], [4.58, 9.09, 24.39], [0.32, 0.78, 24.53], [0.42, 6.31, 24.35], [3.67, 7.32, 24.75], [1.28, 9.68, 25.3], [2.84, 0.15, 25.53], [2.14, 8.19, 25.56], [3.01, 5.69, 25.66], [1.82, 3.08, 25.59], [3.32, 3.98, 25.69], [3.96, 3.48, 27.33], [0.52, 9.91, 26.9], [4.12, 0.53, 27.04], [4.73, 1.2, 48.63], [1.57, 0.04, 48.77], [2.45, 4.08, 47.8], [3.37, 2.09, 47.28], [2.16, 0.52, 47.01], [0.72, 4.26, 46.43], [4.66, 2.62, 45.89], [0.97, 1.1, 45.57], [2.22, 4.68, 44.81], [3.66, 3.03, 44.27], [2.24, 1.37, 43.71], [0.97, 4.96, 42.96], [4.64, 3.45, 42.65], [0.72, 1.8, 42.1], [4.65, 0.15, 41.56], [3.42, 4.0, 41.24], [2.24, 2.23, 40.49], [3.66, 0.55, 39.93], [4.67, 4.23, 39.37], [0.98, 2.45, 38.62], [4.65, 0.95, 38.31], [3.15, 4.66, 37.76], [2.2, 3.01, 37.22], [3.43, 1.5, 36.9], [4.67, 5.08, 36.15], [1.21, 3.4, 35.59], [4.68, 1.73, 35.03], [3.41, 5.31, 34.29], [2.19, 3.8, 33.97], [3.16, 2.16, 33.42], [2.2, 0.52, 32.89], [0.97, 4.37, 32.55], [4.67, 2.6, 31.82], [1.19, 0.93, 31.27], [2.15, 4.66, 30.63], [3.37, 2.87, 30.01], [2.14, 1.38, 29.65], [0.72, 5.1, 28.94], [4.62, 3.4, 28.58], [0.95, 1.9, 28.23], [2.26, 6.56, 48.63], [4.0, 5.4, 48.77], [-0.01, 9.43, 47.8], [0.9, 7.45, 47.28], [4.59, 5.88, 47.01], [3.14, 9.61, 46.43], [2.19, 7.97, 45.89], [3.4, 6.46, 45.57], [4.65, 10.04, 44.81], [1.2, 8.39, 44.27], [4.66, 6.73, 43.71], [3.39, 10.31, 42.96], [2.18, 8.81, 42.65], [3.14, 7.16, 42.1], [2.19, 5.51, 41.56], [0.95, 9.36, 41.24], [4.66, 7.58, 40.49], [1.2, 5.91, 39.93], [2.21, 9.58, 39.37], [3.4, 7.81, 38.62], [2.18, 6.3, 38.31], [0.68, 10.01, 37.76], [4.62, 8.36, 37.22], [0.96, 6.86, 36.9], [2.2, 10.44, 36.15], [3.63, 8.76, 35.59], [2.22, 7.08, 35.03], [0.95, 10.67, 34.29], [4.62, 9.16, 33.97], [0.69, 7.51, 33.42], [4.63, 5.86, 32.87], [3.39, 9.73, 32.56], [2.22, 7.96, 31.78], [3.65, 6.26, 31.25], [4.59, 10.02, 30.67], [0.91, 8.27, 29.99], [4.62, 6.61, 29.6], [3.1, 10.48, 29.02], [2.46, 8.66, 29.13], [3.43, 7.35, 28.29]], "largest_force_eV_per_A": 0.079}, "notes_on_the_results": {"warnings": ["NiWO₄'s bare levels, and so the dipole, are those of its partly filled plane, and may be far from a real surface's. So may the line-up, where the crystals hardly bond.", "The joined cell has rearranged, moving an atom of O in NiWO₄ by 1.5 Å, and another search could end elsewhere.", "The crystals have begun to react or mix, and the values include that. These atoms have lost at least half of their shortest bonds to their own crystal, and are bonded to the other: 1 O of NiWO₄ (from Ni to B)."]}, "run_times": ["structure search with the learned potential PET-MAD and D3 (176 atoms): 332 s on 16 vCPUs (AMD EPYC).", "r²SCAN+rVV10 potentials and edges of a bulk crystal in our DFT code, 2 runs (8 to 24 atoms): 5 to 18 s each on 16 vCPUs (AMD EPYC).", "HSE06 band edges of a bulk crystal in our DFT code (24 atoms): 15 s on 60 vCPUs (AMD EPYC).", "HSE06 band edges of a bulk crystal in our DFT code (8 atoms): 9 s on 16 vCPUs (AMD EPYC).", "r²SCAN+rVV10 relaxation of a slab in our DFT code, 6 runs (80 to 176 atoms): 103 to 3,818 s each on 16 vCPUs (Intel Xeon).", "r²SCAN+rVV10 single point of a slab in our DFT code, 5 runs (80 to 176 atoms): 33 to 574 s each on 16 vCPUs (Intel Xeon)."]}